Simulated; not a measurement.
{"formula": "Ca2PoF2", "space_group": "I4/mmm", "property": "band gap", "method": {"name": "HSE06, without phonons or spin–orbit coupling, but for the values that name the coupling", "program": "dft", "known_error": "We have no test against measurement on compounds of Po or At, and in our tests on 56 of Tl, Pb or Bi, HSE06 without spin–orbit coupling missed the measured gap by 0.5 eV on average, and was usually too wide."}, "notes": ["The change that spin–orbit coupling makes to the gap is from HSE06 made self-consistent with it.", "In our tests on 16 gaps under 4 eV, HSE06 with the coupling was 0.2 eV narrower than measured on average, and it can be 1 eV narrower in an ionic crystal.", "Coordinates of k are in the reciprocal axes of the conventional cell.", "The remaining notes are on the crystal's structure and ground state.", "Nearly all the compounds of Po from which the hull is built are copies of like elements' compounds, so a missing competing phase is likelier than usual."], "values": {"band_gap_eV": 1.83, "gap_type": "indirect", "valence_top_at": "zone-boundary point k = (0.5, 0, 0.5)", "conduction_bottom_at": "zone-boundary point k = (0.5, 0.5, 0)", "least_direct_gap_eV": 2.8, "least_direct_gap_at": "zone-boundary point k = (0, 0, 1)", "band_gap_with_spin_orbit_eV": 1.65, "least_direct_gap_with_spin_orbit_eV": 2.08}, "structure": {"cell": {"a": 4.02, "c": 12.569}, "sites": [["Ca", "4e", 0, 0, 0.3479], ["Po", "2a", 0, 0, 0], ["F", "4d", 0, 0.5, 0.25]], "relaxed_in": "r²SCAN", "starting_structure": "a guess, made by putting other elements into another crystal's structure, with its cell estimated from like compounds, by learned potentials and a fit to DFT's volumes"}, "ground_state": {"method": "r²SCAN", "program": "dft", "energy_above_hull_meV_per_atom": 41, "band_gap_eV": 1.68, "band_gap_with_spin_orbit_eV": 1.5, "magnetic_order": "none"}, "run_times": {"this_property": ["HSE06 single point with band energies, 2 runs (5 atoms): 4 s (32 k-points, bands at 1 k-point) and 31 s (147 k-points, bands at 4 k-points) on 16 vCPUs (AMD EPYC).", "HSE06+SOC single point with band energies (5 atoms, 32 k-points, bands at 1 k-point): 34 s on 16 vCPUs (Intel Xeon).", "Together these used 18 vCPU-minutes."]}}